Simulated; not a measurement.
{"material": "P4₂/mnm TaO₂(100) on P6₃/mmc MoSe₂(0001)", "family": "metals on semiconductors and insulators", "design": {"substrate": "MoSe2", "film": "TaO2", "fit": 1}, "method": "One abrupt interface between two stoichiometric slabs in vacuum, at 0 K, with the film strained to the substrate. Indices are on the axes of each space group's standard setting. Each crystal was relaxed beforehand in r²SCAN+rVV10 in VASP. The learned potential PET-MAD ranked its faces and endings, and with D3 chose the arrangement, and but for magnetic metals and some other magnets set the film's thinning and inner displacements and each slab's far face, which DFT holds as they are. r²SCAN+rVV10 in our DFT code (PAW, 480 eV, dipole correction) relaxed up to 6 Å on each side of the interface, and the same atoms of each slab alone, for up to three pairs of endings. The values are those of the pair with the highest work of separation less the cost of its two cuts, which is the potential's less what the bare slabs gain in DFT. Band edges are those of the unstrained bulk crystals in HSE06, plus any spin–orbit shift from r²SCAN in VASP, lined up by the atoms' potentials in each slab's middle, and followed to the interface along any field there.", "check_against_measurements": {"summary": "The barriers were compared with published measurements on 249 pairs, whatever face was measured and with a pair's two barriers related by its measured gap, and were 0.45 eV off for electrons and 0.53 for holes (root mean square), with the largest misses on wide gaps. Their differences between two substrates under one metal beat predicting none, though for electrons only narrowly without the gaps of over 5 eV, but those between two metals on one substrate didn't: they were 0.44 eV off against 0.38, though 70% of those measured at 0.2 eV or more had the right sign. The works were compared with those of 62 pairs, mostly from liquid drops on ceramics or glass and then raised by 28% (the median by which the solid metals' calculated surface energies exceed their liquids' measured surface tensions), and were 0.76 J/m² too high on average, most of all on nitrides, SiC and diamond, and their differences were worse than predicting none (1.04 against 0.54 J/m²). The dipole is unchecked. Where two metals' barriers were calculated to differ by 0.65 eV or more, the measured difference was typically a third of that, so a ranking of metals is the calculation's, and may not hold in real contacts. The 25 electron barriers that were calculated at 0.6 eV or less, with 1.5 eV or more for holes, were 0.5 eV too low on average. About a fifth of the library was added after this comparison: most of its magnets, ordered alloys and semimetals, every crystal of over 24 atoms, and those with Pr, Nd or a noble gas. Eleven electron barriers with those metals, seven of them Cr's, were then 0.77 eV off, or 0.43 without Cr on BN, which was 2.2 eV too low. Three more were stopped unfinished.", "properties": {"electron barrier": {"bar": "missed, with an error in a change of substrate of 0.63 eV, against a bar of 0.40 and 1.31 for predicting no change", "least_change_taken_as_resolved": "0.65 eV"}, "hole barrier": {"bar": "missed, with an error in a change of substrate of 0.80 eV, against a bar of 0.40 and 1.71 for predicting no change", "least_change_taken_as_resolved": "0.8 eV"}}, "failed": {"a barrier's change between two metals on one substrate": "an error of 0.44 eV, against a bar of 0.40 and 0.38 for predicting no change", "work of separation": "an error in a change of 1.04 J/m², against a bar of 0.45 and 0.54 for predicting no change"}}, "known_limit": "Against measurements of liquid metals on crystals with a gap, this method's works of separation did worse than predicting no change. They are those of ideal, clean faces, and can be many times the measured ones, above all on diamond, SiC and nitrides.", "warnings": ["Nothing tests how far the two crystals would react in time, or whether this interface could be grown. Other faces, endings or oxygen contents can give very different values."], "substrate": {"formula": "MoSe2", "space_group": "P6_3/mmc", "lattice_lengths_A": [3.31, 3.31, 13.126], "face": "(0001)", "cells_in_the_ending": 1, "outer_planes_before_relaxing": "Se, Mo at 1.7 Å", "on_the_relaxed_bare_face": "each element's outermost atom lies at a depth of 0.0 Å for Se and 1.7 Å for Mo", "hse06_gap_eV": 1.4, "r2scan_rvv10_gap_without_spin_orbit_coupling_eV": 1.0, "spin_orbit_coupling_included": true, "bare_ionisation_energy_eV": 5.4, "bare_electron_affinity_eV": 4.0}, "film": {"formula": "TaO2", "space_group": "P4_2/mnm", "lattice_lengths_A": [4.948, 4.948, 2.853], "face": "(100)", "cells_in_the_ending": 1, "outer_planes_before_relaxing": "O, Ta at 1.1 Å, O at 2.1 Å, O at 2.5 Å", "on_the_relaxed_bare_face": "each element's outermost atom lies at a depth of 0.0 Å for O and 1.0 Å for Ta", "note": "The lattice lengths are the unstrained crystal's, and the bare levels the strained film's.", "bare_work_function_eV": 4.29}, "fit": "2 cells of TaO₂(100) on 3 of MoSe₂(0001), with [01-1] along [1-100], in 28.5 Å² and 66 atoms; the film is strained by +0.5% and +0.3% in the plane and −0.5% along its normal", "values": {"electron_barrier_eV": 0.31, "hole_barrier_eV": 1.09, "work_of_separation_J_per_m2": 0.29, "shortest_distance_across_A": 3.14, "interface_dipole_eV": -0.01}, "standard_errors": {}, "definitions": {"electron_barrier_eV": "The substrate's conduction edge less the Fermi level.", "hole_barrier_eV": "The Fermi level less the substrate's valence edge.", "work_of_separation_J_per_m2": "The energy to part the interface into two relaxed slabs, with the film still strained.", "shortest_distance_across_A": "The shortest distance between an atom of the substrate and one of the film.", "interface_dipole_eV": "How far joining raises the film's levels against the substrate's, from where a common vacuum level puts them."}, "search": ["the learned potential PET-MAD, with D3's dispersion, relaxed 32 placings, and has a work of separation of 0.34 J/m² for this one", "MoSe₂ ends, before relaxing and in one cell of its face, in Se, Mo at 1.7 Å", "TaO₂ ends, before relaxing and in one cell of its face, in O, Ta at 1.1 Å, O at 2.1 Å, O at 2.5 Å"], "other_endings": [], "bonding": "shortest distance across 3.14 Å (O–Se, the film's atom first); contacts within 1.17 times their covalent radii and 0.7 Å of both atoms' shortest: none", "structure": {"cell_A": [[0.0, 5.733, 0.0], [-4.965, -2.867, 0.0], [0.0, 0.0, 51.2]], "symbols": "Se Mo Se Se Mo Se Se Mo Se Se Mo Se Se Mo Se Se Mo Se Se Mo Se Se Mo Se Se Mo Se Se Mo Se Se Mo Se Se Mo Se O Ta O O Ta O O Ta O O Ta O O Ta O O Ta O O Ta O O Ta O O Ta O O Ta O", "substrate_atoms": 36, "positions_from_the_learned_potential_A": [[-1.65, 0.96, 6.63], [-3.31, 1.91, 8.28], [-1.65, 0.95, 9.93], [-3.31, 1.91, 13.22], [-1.66, 0.96, 14.87], [-3.31, 1.91, 16.53], [-1.66, 0.96, 19.78], [-3.31, 1.91, 21.44], [-1.66, 0.96, 23.1], [-3.33, 1.92, 26.37], [-1.67, 0.96, 28.02], [-3.33, 1.91, 29.66], [-3.31, 3.82, 6.63], [-4.96, -0.96, 8.28], [-3.31, 3.82, 9.93], [0.0, 1.91, 13.22], [-3.31, -1.91, 14.87], [0.0, 1.91, 16.53], [-3.31, -1.91, 19.78], [0.0, 1.91, 21.44], [-3.31, -1.91, 23.1], [-0.02, 1.92, 26.37], [-3.33, -1.9, 28.03], [-0.02, 1.91, 29.69], [-4.96, 0.96, 6.63], [-1.65, 4.78, 8.28], [-4.96, 0.95, 9.93], [-1.66, 4.78, 13.22], [0.0, 3.82, 14.87], [-1.66, 4.78, 16.53], [0.0, 3.82, 19.78], [-1.66, 4.78, 21.44], [0.0, 3.82, 23.1], [-1.67, -0.95, 26.37], [-0.02, 3.82, 28.02], [-1.67, -0.95, 29.67], [-1.78, 2.45, 44.57], [-0.74, 3.51, 43.33], [-0.12, 5.3, 42.58], [-0.05, 2.32, 42.01], [-0.73, 0.63, 40.94], [-3.89, 3.23, 39.95], [-1.43, 1.83, 39.55], [-0.72, 3.48, 38.49], [-0.03, 5.14, 37.46], [-0.03, 2.25, 36.97], [-0.81, 0.52, 36.03], [-3.86, 3.22, 35.08], [-1.27, 1.59, 34.39], [-0.73, 3.37, 33.6], [-4.73, 1.87, 32.64], [-4.27, 1.02, 44.57], [-3.22, 2.07, 43.33], [-2.6, 3.87, 42.58], [-2.54, 0.89, 42.01], [-3.21, -0.8, 40.94], [-1.4, 4.66, 39.95], [-3.91, 0.39, 39.55], [-3.21, 2.04, 38.49], [-2.52, 3.72, 37.47], [-2.53, 0.89, 37.06], [-3.1, -0.79, 36.03], [-1.37, 4.54, 34.98], [-3.81, 0.2, 34.37], [-3.16, 2.04, 33.76], [-2.11, 2.91, 32.37]], "relaxed_positions_A": [[-1.65, 0.96, 6.63], [-3.31, 1.91, 8.28], [-1.65, 0.95, 9.93], [-3.31, 1.91, 13.22], [-1.66, 0.96, 14.87], [-3.31, 1.91, 16.53], [-1.66, 0.96, 19.78], [-3.31, 1.91, 21.44], [-1.66, 0.96, 23.1], [-3.29, 1.95, 26.34], [-1.63, 1.0, 28.0], [-3.28, 1.95, 29.64], [-3.31, 3.82, 6.63], [-4.96, -0.96, 8.28], [-3.31, 3.82, 9.93], [0.0, 1.91, 13.22], [-3.31, -1.91, 14.87], [0.0, 1.91, 16.53], [-3.31, -1.91, 19.78], [0.0, 1.91, 21.44], [-3.31, -1.91, 23.1], [0.03, 1.95, 26.35], [-3.28, -1.87, 28.0], [0.03, 1.96, 29.67], [-4.96, 0.96, 6.63], [-1.65, 4.78, 8.28], [-4.96, 0.95, 9.93], [-1.66, 4.78, 13.22], [0.0, 3.82, 14.87], [-1.66, 4.78, 16.53], [0.0, 3.82, 19.78], [-1.66, 4.78, 21.44], [0.0, 3.82, 23.1], [-1.63, -0.91, 26.35], [0.02, 3.87, 28.0], [-1.63, -0.91, 29.66], [-1.82, 2.46, 44.49], [-0.77, 3.51, 43.24], [-0.15, 5.3, 42.49], [-0.09, 2.32, 41.92], [-0.76, 0.63, 40.86], [-3.92, 3.23, 39.87], [-1.47, 1.83, 39.47], [-0.76, 3.48, 38.4], [-0.08, 5.15, 37.37], [-0.05, 2.27, 36.89], [-0.88, 0.52, 35.94], [-3.85, 3.06, 35.02], [-1.14, 1.69, 34.31], [-0.75, 3.44, 33.43], [-4.58, 1.74, 32.49], [-4.3, 1.02, 44.49], [-3.25, 2.08, 43.24], [-2.64, 3.87, 42.49], [-2.57, 0.89, 41.92], [-3.25, -0.8, 40.86], [-1.44, 4.66, 39.87], [-3.95, 0.4, 39.47], [-3.24, 2.05, 38.4], [-2.52, 3.71, 37.33], [-2.57, 0.85, 37.07], [-3.14, -0.77, 35.92], [-1.4, 4.57, 34.79], [-3.93, 0.01, 34.18], [-3.11, 1.81, 33.87], [-2.27, 2.95, 32.45]], "largest_force_eV_per_A": 0.069}, "run_times": ["structure search with the learned potential PET-MAD and D3 (66 atoms): 128 s on 16 vCPUs (AMD EPYC).", "r²SCAN+rVV10 potentials and edges of a bulk crystal in our DFT code (6 atoms): 5 s on 16 vCPUs (AMD EPYC).", "HSE06 band edges of a bulk crystal in our DFT code (6 atoms): 9 s on 16 vCPUs (AMD EPYC).", "r²SCAN+rVV10 relaxation of a slab in our DFT code, 3 runs (30 to 66 atoms): 60 to 480 s each on 16 vCPUs (Intel Xeon).", "r²SCAN+rVV10 single point of a slab in our DFT code, 3 runs (30 to 66 atoms): 82 to 596 s each on 16 vCPUs (Intel Xeon)."]}